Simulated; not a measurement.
{"reaction": "WOCl4 + GeH3 → WOCl3 + GeH3Cl", "what": "Abstraction in the gas: GeH3 takes Cl from W.", "about": "One reaction of two uncharged molecules in the gas. The first is a precursor for atomic layer or chemical vapour deposition, a fragment of one or the product of its earlier exchanges, and the other a co-reactant, etchant, by-product or radical that it may meet. Such reactions run where doses overlap, and are only analogues of those on a surface. The reaction was listed by rule, so the same pair may react faster in another way, and its molecules may never have been made. Each is taken as a monomer, though some, such as BH3 and many of Al's, dimerise. Formulas show which atoms are joined, and no multiple bonds.", "method": {"program": "PySCF 2.15.1, in Gaussian basis sets with density fitting. Elements beyond Kr have scalar-relativistic core potentials, and lighter ones no relativity.", "search": "The learned potential OrbMol-v2 searched each molecule's shapes, conformers and spins. It sought the path from random guesses with the bonds half made, and by drawing the free molecules together, and followed each saddle down on both sides. Isomers of one complex are taken to interconvert freely.", "structures": "The lowest few forms of each molecule and the lowest path's saddles were relaxed in ωB97X-D3(BJ), in def2-TZVP with def2-SVP on C and H. So were that path's intermediates, and the reactants' complex and the deepest one where the potential binds them by over 34 kJ/mol, in one whole spin. That functional also gave the harmonic vibrations (by finite differences), the dipoles, the Mayer bond orders and the Hirshfeld charges, whose free atoms are spherical, spin-restricted Hartree–Fock ones.", "energies": "Single points on those structures in def2-TZVPD, with no counterpoise correction. ωB97M-V is the main method, and each molecule has the spin that is lowest in it. Open shells are unrestricted, and so is a singlet saddle, pair's complex or molecule with a partly filled d shell, where ωB97X-D3(BJ) finds that lower. Those states were tested for stability only in that functional, from which the others start. The d⁰ molecules of Cr, Ru and Os were tested too, unless a doubt says otherwise, but are taken as open shells only where all four functionals prefer that by 8 kJ/mol or more, since exact exchange favours it. Other singlet molecules are restricted and untested. r²SCAN has no exact exchange, and usually puts barriers too low. Spin–orbit coupling is left out, but for the levels of free O, OH and halogen atoms, which are from separate first-order PBE0 runs in our DFT code.", "CCSD(T)": "On restricted Hartree–Fock orbitals with a frozen core, in def2-TZVPP, plus MP2's change on going to def2-QZVPP. It isn't extrapolated to a complete basis. Transition metals' outer s and p shells, and the d shells of Ga to Br and In to I, are correlated in these valence bases with no counterpoise correction, which overbinds their saddles and complexes (by up to 26 kJ/mol, or 39%, in a few tests in MP2).", "thermal_terms": "Ideal gases at 1 bar, of rigid rotors with unscaled harmonic vibrations, each in one conformer. The entropy of modes under about 100 cm⁻¹ is damped by Grimme's formula. All the methods share these terms.", "rates": "Transition-state theory from the free reactants over each saddle, with Eckart's tunnelling. That is in series with their meeting, as hard spheres 5 Å across, and with the products' parting, by detailed balance with such a meeting (or for a single product, with its falling apart at kT/h). They're forward rates, in the limit of high pressure, with any complex in a steady state. An error of 10 kJ/mol changes one eightfold at 300 °C. The shared entropies' error can be tenfold too, and isn't in the spread."}, "known_errors": ["Against measurements on small molecules, ωB97M-V missed three of our five marks. Its reaction enthalpies are off by 7 kJ/mol on average (8%) in 27 cases with no transition metal, which passed, and by 20 (24%) in 14 with one, which missed. Its 16 rates of abstraction are off threefold on average, which passed. Its 12 other rates are off twentyfold, and their changes between like cases by 106%, which missed. The worst are its only two of transition metals: Ti(NMe2)4 with NH3 is ten million times too slow, for no known reason, and Fe(CO)4 with H2, which changes spin, 20,000 times too fast. Its 20 activation energies are off by 7 kJ/mol (42%), which missed. In that order CCSD(T), which lacks that Ti case, is off by 6%, 16%, elevenfold, eightfold and 21%. Four more cases have no calculated rate. Nearly all the rates are of silanes and germanes, and none is of Mo, W, Ru, Rh or Ir, nor of an exchange between centres, a silylation, an addition to an oxo or a transfer of O.", "In 47 random cases with a rate, most of them small, a separate search from other random starts gave one over ten times higher in 1 (2%), by 300,000 times, and over ten times lower in 2.", "DFT refines only the potential's lowest saddle for a stage, unless that fails. "], "molecules": {"WOCl4": {"spin": "singlet", "reacting_bonds": ["W–Cl 2.28 Å, order 1.10"], "charges_e": ["W +0.69"], "dipole_D": 0.46, "symmetry_number": 4}, "GeH3": {"spin": "doublet", "dipole_D": 0.02, "symmetry_number": 3}, "WOCl3": {"spin": "doublet", "charges_e": ["W +0.63"], "dipole_D": 1.29, "symmetry_number": 1}, "GeH3Cl": {"spin": "singlet", "reacting_bonds": ["Ge–Cl 2.15 Å, order 1.01"], "charges_e": ["Ge +0.33"], "dipole_D": 2.04, "symmetry_number": 3}}, "reaction_enthalpy_at_298_K_kJ_mol": {"ωB97M-V": -137.9, "PW6B95-D3(BJ)": -122.9, "PBE0-D3(BJ)": -118.8, "r²SCAN-D4": -94.6, "CCSD(T)": -123.0, "range": "43.3 kJ/mol, 36% of their mean size", "signs": "agree"}, "of_which_zero_point_kJ_mol": 6.3, "reaction_entropy_at_298_K_J_mol_K": 30.7, "ωB97M-V_reaction_free_energy_at_1_bar_kJ_mol": {"100 °C": -149.2, "200 °C": -151.8, "300 °C": -154.2, "400 °C": -156.6}, "paths": [{"whole_spin": "doublet", "tries": 80, "path": "The lowest found. A lower one may exist.", "stages": [{"no_barrier": "On the potential the free reactants can fall together into the products' complex with no barrier. ωB97X-D3(BJ) single points at 16 places on that approach, from +4 to -213 kJ/mol over those molecules in their lowest spins, show none over 4 kJ/mol, though one between two of them wouldn't show, and that functional and basis tend to bind more than ωB97M-V does."}], "lowest_complexes_found": [{"what": "the products' complex", "enthalpy_over_the_free_reactants_at_298_K_kJ_mol": {"ωB97M-V": -187.9, "PW6B95-D3(BJ)": -171.1, "PBE0-D3(BJ)": -166.8, "r²SCAN-D4": -139.3, "range": "48.6 kJ/mol, 29% of their mean size", "signs": "agree"}, "entropy_at_298_K_J_mol_K": -134.5, "parting": ["W–Cl 2.58 Å, order 0.40"], "forming": ["Ge–Cl 2.22 Å, order 0.79"], "charge_on_the_first_reactants_atoms_e": -0.28, "spin_on_them": 0.99}, {"what": "the reactants' complex", "enthalpy_over_the_free_reactants_at_298_K_kJ_mol": {"ωB97M-V": -22.3, "PW6B95-D3(BJ)": -31.8, "PBE0-D3(BJ)": -30.0, "r²SCAN-D4": -24.5, "range": "9.5 kJ/mol, 35% of their mean size", "signs": "agree"}, "entropy_at_298_K_J_mol_K": -138.7, "parting": ["W–Cl 2.30 Å, order 1.08"], "forming": ["Ge–Cl 3.32 Å, order 0.00"], "other_bonds_between_the_two": ["W–Ge 3.08 Å, order 0.34"], "charge_on_the_first_reactants_atoms_e": -0.09, "spin_on_them": 0.34}]}], "rates": {"no_saddle": "The methods enter only by the reaction's free energy, so their agreement says nothing of the rate's error.", "°C": [100, 200, 300, 400], "log10_rate_constant_cm3_per_molecule_and_s": {"hard spheres": [-9.6, -9.5, -9.5, -9.4]}, "ωB97M-V_log10_chance_per_collision": [0.0, 0.0, 0.0, 0.0], "ωB97M-V_limited_at_300_°C_by": "the reactants' meeting, so this is only a ceiling, and the need to line up can make the real rate far lower"}, "doubts": ["An open 5d shell has strong spin–orbit coupling, which is left out, and can move these energies by tens of kJ/mol."], "run_times": ["search over shapes, conformers and spins, with the learned potential OrbMol-v2, 4 runs (4 to 6 atoms): 11 to 20 s each on 4 vCPUs (AMD EPYC, Intel Xeon).", "ωB97X-D3(BJ) relaxations and vibrations, and single points in four functionals, in PySCF (6 atoms): 356 s on 8 vCPUs (AMD EPYC).", "ωB97X-D3(BJ) relaxations and vibrations, and single points in four functionals, in PySCF, 2 runs (4 to 5 atoms): 32 to 82 s each on 4 vCPUs (AMD EPYC).", "ωB97X-D3(BJ) relaxations and vibrations, and single points in four functionals, in PySCF (5 atoms): 663 s on 16 vCPUs (AMD EPYC).", "search for a reaction's path, with the learned potential OrbMol-v2 (10 atoms): 180 s on 16 vCPUs (AMD EPYC).", "ωB97X-D3(BJ) single points along a path, in PySCF (10 atoms): 1,246 s on 8 vCPUs (AMD EPYC).", "ωB97X-D3(BJ) relaxation of a complex, its vibrations, and single points in four functionals, in PySCF, 2 runs (10 atoms): 1,679 to 2,037 s each on 8 vCPUs (AMD EPYC).", "CCSD(T) in a triple-zeta basis, and MP2 in that and a quadruple-zeta one, in PySCF (6 atoms): 892 s on 8 vCPUs (AMD EPYC).", "CCSD(T) in a triple-zeta basis, and MP2 in that and a quadruple-zeta one, in PySCF, 2 runs (4 to 5 atoms): 41 to 65 s each on 4 vCPUs (AMD EPYC).", "CCSD(T) in a triple-zeta basis, and MP2 in that and a quadruple-zeta one, in PySCF (5 atoms): 819 s on 16 vCPUs (AMD EPYC)."]}